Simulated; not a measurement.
{"material": "C2/c ZnSiO₃(100) on R-3m MgB₉N(0001)", "family": "junctions of semiconductors and insulators", "design": {"substrate": "MgB9N", "film": "ZnSiO3", "fit": 1}, "method": "One abrupt interface between two stoichiometric slabs in vacuum, at 0 K, with the film strained to the substrate. Indices are on the axes of each space group's standard setting. Each crystal was relaxed beforehand in r²SCAN+rVV10 in VASP. The learned potential PET-MAD ranked its faces and endings, and with D3 chose the arrangement, and but for magnetic metals and some other magnets set the film's thinning and inner displacements and each slab's far face, which DFT holds as they are. r²SCAN+rVV10 in our DFT code (PAW, 480 eV, dipole correction) relaxed up to 6 Å on each side of the interface, and the same atoms of each slab alone, for up to three pairs of endings. The values are those of the pair with the highest work of separation less the cost of its two cuts, which is the potential's less what the bare slabs gain in DFT. Band edges are those of the unstrained bulk crystals in HSE06, plus any spin–orbit shift from r²SCAN in VASP, lined up by the atoms' potentials in each slab's middle, and followed to the interface along any field there.", "check_against_measurements": {"summary": "The valence offsets were compared with published measurements on 103 pairs, whatever face was measured, and the conduction offsets on 40, many of them derived from measured gaps. They were 0.91 and 0.93 eV off (root mean square). Half of the valence offsets were within 0.38 eV, but 19 missed by over 1 eV, and the worst by 3.9 eV. Sorted afterwards, those with a face that is said to be made neutral by a partly filled plane, or with a warning of a field, did no better than predicting no change, and those with a gap of over 6 eV were about 1.2 eV off. The work and the dipole are unchecked. About a fifth of the library was added after this comparison: most of its magnets, ordered alloys and semimetals, every crystal of over 24 atoms, and those with Pr, Nd or a noble gas.", "properties": {"valence offset": {"bar": "missed, with a mean error in a change of 0.92 eV, against a bar of 0.35 and 1.76 for predicting no change", "least_change_taken_as_resolved": "0.95 eV"}, "conduction offset": {"bar": "missed, with a mean error in a change of 0.70 eV, against a bar of 0.35 and 1.42 for predicting no change", "least_change_taken_as_resolved": "0.95 eV"}}}, "known_limit": "Our DFT code often warns that a k-mesh, which is shifted off Γ, lacks the crystal's symmetry. For 107 bulk crystals with that warning, the HSE06 gaps were within 0.1 eV of VASP's. Its effect on the slabs is untested.", "warnings": ["Nothing tests how far the two crystals would react in time, or whether this interface could be grown. Other faces, endings or oxygen contents can give very different values."], "caution": "Some of these results are doubtful; see the notes after them.", "substrate": {"formula": "MgB9N", "space_group": "R-3m", "lattice_lengths_A": [5.476, 5.476, 19.963], "face": "(0001)", "cells_in_the_ending": 1, "outer_planes_before_relaxing": "MgB₃, B₃ at 1.4 Å, N at 2.1 Å, B₃ at 2.4 Å", "on_the_relaxed_bare_face": "each element's outermost atom lies at a depth of 0.0 Å for B, 0.1 Å for Mg and 2.2 Å for N", "hse06_gap_eV": 2.35, "r2scan_rvv10_gap_without_spin_orbit_coupling_eV": 1.86, "spin_orbit_coupling_included": false, "bare_ionisation_energy_eV": 5.39, "bare_electron_affinity_eV": 3.04}, "film": {"formula": "ZnSiO3", "space_group": "C2/c", "lattice_lengths_A": [9.714, 9.108, 5.284], "face": "(100)", "cells_in_the_ending": 1, "outer_planes_before_relaxing": "Zn₂, O₆ at 1.2 Å, Si₂ at 1.8 Å, Si₂ at 2.8 Å (the cut goes through a plane of Zn₄, and leaves it partly filled, with Zn₂)", "on_the_relaxed_bare_face": "each element's outermost atom lies at a depth of 0.0 Å for Zn, 0.0 Å for O and 0.9 Å for Si", "note": "The lattice lengths are the unstrained crystal's, and the bare levels the strained film's.", "hse06_gap_eV": 5.55, "r2scan_rvv10_gap_without_spin_orbit_coupling_eV": 4.15, "spin_orbit_coupling_included": true, "bare_ionisation_energy_eV": 8.08, "bare_electron_affinity_eV": 2.53}, "fit": "1 cell of ZnSiO₃(100) on 2 of MgB₉N(0001), with [001] along [1-210], in 51.9 Å² and 212 atoms; the film is strained by +4.1% and +3.6% in the plane and −2.7% along its normal", "values": {"valence_offset_eV": -2.98, "conduction_offset_eV": 0.21, "work_of_separation_J_per_m2": 1.47, "shortest_distance_across_A": 1.43, "interface_dipole_eV": -0.29, "alignment": "straddling (type I), with the lower conduction edge in MgB₉N and the higher valence edge in MgB₉N"}, "standard_errors": {}, "definitions": {"valence_offset_eV": "The film's valence edge less the substrate's.", "conduction_offset_eV": "The film's conduction edge less the substrate's.", "work_of_separation_J_per_m2": "The energy to part the interface into two relaxed slabs, with the film still strained.", "shortest_distance_across_A": "The shortest distance between an atom of the substrate and one of the film.", "interface_dipole_eV": "How far joining raises the film's levels against the substrate's, from where a common vacuum level puts them."}, "search": ["the learned potential PET-MAD, with D3's dispersion, relaxed 32 placings, and has a work of separation of 1.66 J/m² for this one", "MgB₉N ends, before relaxing and in one cell of its face, in MgB₃, B₃ at 1.4 Å, N at 2.1 Å, B₃ at 2.4 Å", "ZnSiO₃ ends, before relaxing and in one cell of its face, in Zn₂, O₆ at 1.2 Å, Si₂ at 1.8 Å, Si₂ at 2.8 Å (the cut goes through a plane of Zn₄, and leaves it partly filled, with Zn₂)"], "other_endings": [], "bonding": "shortest distance across 1.43 Å (O–B, the film's atom first); contacts within 1.17 times their covalent radii and 0.7 Å of both atoms' shortest: O–B 1.9 per nm² at 1.43 Å, Zn–B 7.7 per nm² at 1.94–2.30 Å, O–Mg 3.9 per nm² at 2.14–2.40 Å", "structure": {"cell_A": [[5.476, 0.0, 0.0], [0.0, 9.484, 0.0], [0.0, 0.0, 50.4]], "symbols": "Mg B B B B B B N B B B B B B N B B B B B B Mg Mg B B B B B B N B B B B B B N B B B B B B Mg Mg B B B B B B N B B B B B B N B B B B B B Mg Mg B B B B B B N B B B B B B N B B B B B B Mg Mg B B B B B B N B B B B B B N B B B B B B Mg Mg B B B B B B N B B B B B B N B B B B B B Mg Zn Zn O O O O O O Si Si Si Si O O O O O O Zn Zn Zn Zn O O O O O O Si Si Si Si O O O O O O Zn Zn Zn Zn O O O O O O Si Si Si Si O O O O O O Zn Zn Zn Zn O O O O O O Si Si Si Si O O O O O O Zn Zn", "substrate_atoms": 132, "positions_from_the_learned_potential_A": [[2.71, 4.75, 6.93], [3.55, 2.05, 7.03], [1.94, 2.05, 7.04], [2.74, 0.66, 7.04], [4.6, 2.66, 8.18], [0.87, 2.66, 8.18], [0.0, 4.17, 8.18], [2.74, 4.74, 8.99], [1.45, 4.0, 9.27], [4.03, 4.0, 9.26], [0.0, 1.49, 9.26], [4.02, 2.32, 9.88], [1.46, 2.32, 9.88], [2.74, 0.1, 9.88], [2.74, 1.58, 10.22], [0.88, 3.67, 10.93], [4.59, 3.67, 10.93], [0.0, 2.14, 10.93], [1.87, 4.24, 12.18], [3.61, 4.24, 12.18], [-0.0, 1.01, 12.18], [2.74, 1.58, 12.32], [5.48, 3.16, 13.48], [0.87, 0.5, 13.62], [4.6, 0.5, 13.62], [2.74, 3.74, 13.62], [1.85, 1.07, 14.87], [3.62, 1.07, 14.87], [2.74, 2.6, 14.87], [5.48, 3.16, 15.56], [4.19, 2.42, 15.9], [1.28, 2.42, 15.9], [5.48, 4.64, 15.9], [1.28, 0.74, 16.55], [4.19, 0.74, 16.55], [2.74, 3.26, 16.55], [0.0, 0.0, 16.89], [3.62, 2.09, 17.58], [1.85, 2.09, 17.58], [2.74, 0.56, 17.58], [4.6, 2.66, 18.83], [0.87, 2.66, 18.83], [-0.0, 4.17, 18.83], [0.0, 0.0, 18.97], [2.74, 1.58, 20.13], [0.87, 3.66, 20.27], [4.6, 3.66, 20.27], [5.48, 2.16, 20.27], [1.85, 4.22, 21.54], [3.63, 4.23, 21.55], [5.47, 1.03, 21.53], [2.73, 1.58, 22.24], [1.44, 0.84, 22.57], [4.01, 0.84, 22.56], [2.74, 3.07, 22.58], [1.26, 3.91, 23.23], [4.21, 3.91, 23.25], [5.46, 1.68, 23.22], [5.47, 3.15, 23.59], [0.83, 0.46, 24.23], [4.59, 0.46, 24.23], [2.73, 3.76, 24.25], [1.87, 1.07, 25.36], [3.44, 1.02, 25.22], [2.63, 2.44, 25.17], [0.06, 3.11, 26.07], [5.45, 0.01, 6.93], [0.81, 6.79, 7.03], [4.67, 6.79, 7.04], [0.0, 5.4, 7.04], [1.87, 7.4, 8.18], [3.61, 7.4, 8.18], [2.74, 8.91, 8.18], [0.0, 9.48, 8.99], [4.19, 8.74, 9.27], [1.29, 8.74, 9.26], [2.74, 6.23, 9.26], [1.28, 7.06, 9.88], [4.19, 7.06, 9.88], [0.0, 4.84, 9.88], [0.0, 6.32, 10.22], [3.62, 8.41, 10.93], [1.86, 8.41, 10.93], [2.74, 6.89, 10.93], [4.6, 8.98, 12.18], [0.87, 8.98, 12.18], [2.74, 5.75, 12.18], [0.0, 6.32, 12.32], [2.74, 7.9, 13.48], [3.61, 5.25, 13.62], [1.87, 5.25, 13.62], [-0.0, 8.48, 13.62], [4.59, 5.81, 14.87], [0.89, 5.81, 14.87], [5.48, 7.35, 14.87], [2.74, 7.9, 15.56], [1.45, 7.16, 15.9], [4.02, 7.16, 15.9], [2.74, 9.39, 15.9], [4.02, 5.48, 16.55], [1.45, 5.48, 16.55], [0.0, 8.0, 16.55], [2.74, 4.74, 16.89], [0.89, 6.83, 17.58], [4.59, 6.83, 17.58], [5.48, 5.3, 17.58], [1.87, 7.4, 18.83], [3.61, 7.4, 18.83], [2.74, 8.91, 18.83], [2.74, 4.74, 18.97], [5.48, 6.32, 20.13], [3.61, 8.41, 20.27], [1.87, 8.41, 20.27], [2.74, 6.9, 20.27], [4.59, 8.98, 21.51], [0.88, 8.98, 21.51], [2.75, 5.76, 21.54], [5.48, 6.32, 22.21], [4.2, 5.58, 22.61], [1.29, 5.58, 22.56], [5.47, 7.79, 22.54], [4.01, 8.63, 23.16], [1.45, 8.64, 23.15], [2.75, 6.41, 23.21], [2.73, 7.9, 23.48], [3.63, 5.27, 24.34], [1.83, 5.28, 24.23], [5.46, 8.43, 24.21], [4.65, 5.74, 25.67], [0.87, 5.8, 25.56], [0.13, 7.15, 25.21], [2.48, 8.09, 25.55], [3.51, 4.1, 43.47], [2.34, 1.7, 43.46], [4.33, 5.65, 43.39], [1.2, 0.39, 43.32], [1.67, 3.6, 43.12], [4.12, 2.26, 43.11], [2.5, 7.57, 43.03], [5.21, 7.93, 42.97], [3.97, 6.98, 42.6], [1.21, 8.46, 42.58], [1.51, 3.71, 41.49], [4.26, 2.18, 41.47], [3.01, 3.17, 40.97], [0.26, 2.73, 41.07], [3.96, 6.85, 40.95], [1.27, 8.5, 40.93], [1.22, 5.16, 40.86], [3.96, 0.73, 40.85], [5.13, 8.81, 39.82], [2.37, 6.56, 39.84], [5.1, 5.62, 39.87], [2.38, 0.28, 39.84], [0.83, 0.73, 38.79], [3.57, 5.17, 38.79], [3.47, 8.5, 38.74], [0.74, 6.88, 38.74], [4.53, 2.74, 38.55], [1.79, 3.15, 38.55], [0.53, 2.17, 38.11], [3.27, 3.72, 38.11], [3.43, 8.46, 37.11], [0.69, 6.91, 37.11], [4.91, 7.89, 36.66], [2.18, 7.49, 36.67], [0.49, 2.14, 36.48], [3.23, 3.75, 36.48], [3.14, 0.42, 36.43], [0.4, 5.47, 36.43], [1.52, 4.01, 35.4], [4.26, 1.88, 35.41], [1.52, 0.77, 35.4], [4.26, 5.12, 35.41], [2.63, 5.47, 34.38], [5.37, 0.42, 34.38], [5.28, 3.76, 34.33], [2.54, 2.14, 34.33], [0.86, 7.48, 34.14], [3.6, 7.89, 34.14], [2.34, 6.91, 33.7], [5.08, 8.46, 33.7], [5.24, 3.72, 32.7], [2.5, 2.17, 32.7], [1.24, 3.15, 32.25], [3.98, 2.74, 32.26], [2.35, 6.86, 32.07], [5.03, 8.46, 32.05], [4.99, 5.15, 31.93], [2.21, 0.74, 31.97], [3.31, 8.77, 31.08], [0.63, 6.6, 30.95], [3.37, 5.55, 30.95], [0.59, 0.36, 30.99], [4.48, 0.7, 29.95], [1.78, 5.2, 29.86], [1.58, 8.22, 30.02], [4.31, 6.87, 29.7], [3.0, 2.91, 29.78], [0.22, 3.02, 29.86], [4.42, 2.19, 29.29], [1.62, 3.67, 29.35], [1.5, 8.66, 28.46], [4.27, 7.19, 28.13], [2.86, 8.01, 27.64], [0.16, 8.01, 27.73], [4.44, 2.31, 27.67], [1.58, 3.58, 27.7], [1.56, 0.74, 28.41], [4.08, 5.88, 27.12], [2.58, 1.81, 27.25], [2.2, 5.23, 26.9]], "relaxed_positions_A": [[2.71, 4.75, 6.93], [3.55, 2.05, 7.03], [1.94, 2.05, 7.04], [2.74, 0.66, 7.04], [4.6, 2.66, 8.18], [0.87, 2.66, 8.18], [0.0, 4.17, 8.18], [2.74, 4.74, 8.99], [1.45, 4.0, 9.27], [4.03, 4.0, 9.26], [0.0, 1.49, 9.26], [4.02, 2.32, 9.88], [1.46, 2.32, 9.88], [2.74, 0.1, 9.88], [2.74, 1.58, 10.22], [0.88, 3.67, 10.93], [4.59, 3.67, 10.93], [0.0, 2.14, 10.93], [1.87, 4.24, 12.18], [3.61, 4.24, 12.18], [0.0, 1.01, 12.18], [2.74, 1.58, 12.32], [5.48, 3.16, 13.48], [0.87, 0.5, 13.62], [4.6, 0.5, 13.62], [2.74, 3.74, 13.62], [1.85, 1.07, 14.87], [3.62, 1.07, 14.87], [2.74, 2.6, 14.87], [5.48, 3.16, 15.56], [4.19, 2.42, 15.9], [1.28, 2.42, 15.9], [5.48, 4.64, 15.9], [1.28, 0.74, 16.55], [4.19, 0.74, 16.55], [2.74, 3.26, 16.55], [0.0, 0.0, 16.89], [3.62, 2.09, 17.58], [1.85, 2.09, 17.58], [2.74, 0.56, 17.58], [4.6, 2.66, 18.83], [0.87, 2.66, 18.83], [0.0, 4.17, 18.83], [0.0, 0.0, 18.97], [2.74, 1.58, 20.13], [0.87, 3.66, 20.27], [4.6, 3.66, 20.27], [5.48, 2.16, 20.27], [1.85, 4.23, 21.55], [3.63, 4.23, 21.56], [5.46, 1.04, 21.53], [2.72, 1.6, 22.24], [1.44, 0.85, 22.56], [4.0, 0.84, 22.55], [2.74, 3.08, 22.61], [1.26, 3.91, 23.26], [4.21, 3.92, 23.26], [5.46, 1.69, 23.21], [5.47, 3.15, 23.61], [0.82, 0.47, 24.23], [4.56, 0.45, 24.22], [2.74, 3.79, 24.29], [1.85, 1.11, 25.36], [3.45, 1.04, 25.28], [2.72, 2.48, 25.29], [-0.17, 2.38, 25.85], [5.45, 0.01, 6.93], [0.81, 6.79, 7.03], [4.67, 6.79, 7.04], [0.0, 5.4, 7.04], [1.87, 7.4, 8.18], [3.61, 7.4, 8.18], [2.74, 8.91, 8.18], [0.0, 9.48, 8.99], [4.19, 8.74, 9.27], [1.29, 8.74, 9.26], [2.74, 6.23, 9.26], [1.28, 7.06, 9.88], [4.19, 7.06, 9.88], [0.0, 4.84, 9.88], [0.0, 6.32, 10.22], [3.62, 8.41, 10.93], [1.86, 8.41, 10.93], [2.74, 6.89, 10.93], [4.6, 8.98, 12.18], [0.87, 8.98, 12.18], [2.74, 5.75, 12.18], [0.0, 6.32, 12.32], [2.74, 7.9, 13.48], [3.61, 5.25, 13.62], [1.87, 5.25, 13.62], [0.0, 8.48, 13.62], [4.59, 5.81, 14.87], [0.89, 5.81, 14.87], [5.48, 7.35, 14.87], [2.74, 7.9, 15.56], [1.45, 7.16, 15.9], [4.02, 7.16, 15.9], [2.74, 9.39, 15.9], [4.02, 5.48, 16.55], [1.45, 5.48, 16.55], [0.0, 8.0, 16.55], [2.74, 4.74, 16.89], [0.89, 6.83, 17.58], [4.59, 6.83, 17.58], [5.48, 5.3, 17.58], [1.87, 7.4, 18.83], [3.61, 7.4, 18.83], [2.74, 8.91, 18.83], [2.74, 4.74, 18.97], [5.48, 6.32, 20.13], [3.61, 8.41, 20.27], [1.87, 8.41, 20.27], [2.74, 6.9, 20.27], [4.58, 8.99, 21.51], [0.87, 8.99, 21.51], [2.75, 5.75, 21.53], [5.48, 6.32, 22.2], [4.21, 5.59, 22.58], [1.29, 5.58, 22.55], [5.46, 7.8, 22.51], [4.0, 8.63, 23.15], [1.44, 8.65, 23.15], [2.74, 6.44, 23.2], [2.72, 7.92, 23.47], [3.66, 5.3, 24.3], [1.84, 5.3, 24.22], [5.43, 8.44, 24.17], [4.57, 5.98, 25.62], [1.23, 6.1, 25.61], [0.27, 7.21, 25.22], [2.47, 8.29, 25.52], [3.64, 3.98, 43.63], [2.47, 1.57, 43.62], [4.47, 5.52, 43.55], [1.33, 0.26, 43.48], [1.8, 3.47, 43.28], [4.25, 2.13, 43.27], [2.64, 7.44, 43.19], [5.34, 7.81, 43.13], [4.1, 6.85, 42.76], [1.34, 8.33, 42.74], [1.64, 3.58, 41.65], [4.39, 2.06, 41.62], [3.14, 3.04, 41.13], [0.39, 2.6, 41.23], [4.09, 6.72, 41.11], [1.4, 8.38, 41.09], [1.35, 5.03, 41.02], [4.09, 0.6, 41.01], [5.26, 8.68, 39.98], [2.5, 6.43, 40.0], [5.23, 5.49, 40.02], [2.51, 0.15, 40.0], [0.96, 0.6, 38.95], [3.7, 5.04, 38.95], [3.61, 8.37, 38.9], [0.87, 6.75, 38.9], [4.66, 2.61, 38.71], [1.92, 3.02, 38.71], [0.66, 2.04, 38.27], [3.4, 3.59, 38.27], [3.56, 8.34, 37.27], [0.83, 6.78, 37.27], [5.04, 7.76, 36.82], [2.31, 7.36, 36.83], [0.62, 2.01, 36.64], [3.36, 3.62, 36.64], [3.27, 0.3, 36.59], [0.53, 5.34, 36.59], [1.65, 3.88, 35.56], [4.39, 1.75, 35.57], [1.65, 0.64, 35.56], [4.39, 4.99, 35.57], [2.76, 5.34, 34.54], [5.5, 0.3, 34.54], [5.41, 3.63, 34.49], [2.67, 2.01, 34.49], [0.99, 7.35, 34.3], [3.73, 7.76, 34.3], [2.47, 6.78, 33.86], [5.21, 8.33, 33.86], [5.37, 3.59, 32.86], [2.63, 2.04, 32.86], [1.38, 3.02, 32.41], [4.11, 2.62, 32.42], [2.48, 6.73, 32.24], [5.15, 8.33, 32.22], [5.12, 5.04, 32.13], [2.33, 0.6, 32.17], [3.44, 8.69, 31.22], [0.79, 6.42, 31.06], [3.53, 5.44, 31.1], [0.74, 0.2, 31.14], [4.62, 0.52, 30.13], [1.92, 5.01, 30.13], [1.74, 8.08, 30.18], [4.51, 6.57, 29.73], [3.16, 2.71, 29.99], [0.36, 2.84, 30.0], [4.55, 2.0, 29.43], [1.79, 3.5, 29.56], [1.67, 8.53, 28.62], [4.43, 7.07, 28.2], [3.03, 7.92, 27.82], [0.31, 7.93, 27.91], [4.53, 2.05, 27.81], [1.83, 3.48, 27.93], [1.73, 0.62, 28.58], [4.22, 5.88, 27.01], [2.61, 1.71, 27.32], [2.09, 5.02, 26.96]], "largest_force_eV_per_A": 0.066}, "notes_on_the_results": {"warnings": ["Alone, the slab of MgB₉N has states deep in its gap, as a face that isn't fully reconstructed does. Its bare levels, the dipole and the work may therefore be far from a real surface's, and so may the line-up where the crystals hardly bond.", "ZnSiO₃'s bare levels, and so the dipole, are those of its partly filled plane, and may be far from a real surface's. So may the line-up, where the crystals hardly bond.", "The joined cell has next to no gap in r²SCAN, so the offsets depend on how the states there are filled.", "Alone, the slab of ZnSiO₃ has rearranged, moving an atom of Zn by 1.6 Å. Its bare levels are that slab's, and the work is measured against it."]}, "run_times": ["structure search with the learned potential PET-MAD and D3 (212 atoms): 629 s on 16 vCPUs (Intel Xeon).", "r²SCAN+rVV10 potentials and edges of a bulk crystal in our DFT code, 2 runs (20 to 22 atoms): 4 to 7 s each on 16 vCPUs (AMD EPYC).", "HSE06 band edges of a bulk crystal in our DFT code, 2 runs (20 to 22 atoms): 10 to 13 s each on 16 vCPUs (AMD EPYC, Intel Xeon).", "r²SCAN+rVV10 relaxation of a slab in our DFT code, 4 runs (80 to 212 atoms): 93 to 1,774 s each on 16 vCPUs (Intel Xeon).", "r²SCAN+rVV10 single point of a slab in our DFT code, 3 runs (80 to 212 atoms): 39 to 180 s each on 16 vCPUs (Intel Xeon)."]}